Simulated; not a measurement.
{"series": "Reactions of CoCl2 in the gas: oxidative addition", "what_changes": "the other molecule", "about": "These values are gathered from the members' own records, and the series may have further members that aren't given here. A pair of members is compared in the methods that have both. The methods disagree on it if two put it in opposite orders, each by more than any stated margin, and it's otherwise too close to tell if one is within that margin. Signs are counted likewise. A percentage is null where the mean size is within the margin. Agreement between methods doesn't show that they're right.", "quantities": [{"quantity": "the reaction's enthalpy at 298 K, in kJ/mol", "methods_and_checks": ["Single points in def2-TZVPD in PySCF, on ωB97X-D3(BJ) structures (or in a few cases ωB97X-V's) that the learned potential OrbMol-v2 proposed, with harmonic thermal terms. Each is one reaction of free molecules in the gas, which was listed by rule, and the pair may react faster in another way. Against measurements on small molecules, ωB97M-V missed three of our five marks. Its reaction enthalpies are off by 7 kJ/mol on average (8%) in 27 cases with no transition metal, which passed, and by 20 (24%) in 14 with one, which missed. Its 16 rates of abstraction are off threefold on average, which passed. Its 12 other rates are off twentyfold, and their changes between like cases by 106%, which missed. The worst are its only two of transition metals: Ti(NMe2)4 with NH3 is ten million times too slow, for no known reason, and Fe(CO)4 with H2, which changes spin, 20,000 times too fast. Its 20 activation energies are off by 7 kJ/mol (42%), which missed. In that order CCSD(T), which lacks that Ti case, is off by 6%, 16%, elevenfold, eightfold and 21%. Four more cases have no calculated rate. Nearly all the rates are of silanes and germanes, and none is of Mo, W, Ru, Rh or Ir, nor of an exchange between centres, a silylation, an addition to an oxo or a transfer of O."], "members": [{"member": "CoCl2 + CH3CH2I → Co(C2H5)Cl2I (CoCl2 as a quartet)", "note": "Its own record has doubts.", "ωB97M-V": 95.0, "PW6B95-D3(BJ)": 72.2, "PBE0-D3(BJ)": 70.9, "r²SCAN-D4": 20.7}, {"member": "CoCl2 + CH4 → CoH(CH3)Cl2 (CoCl2 as a quartet)", "note": "Its own record has doubts.", "ωB97M-V": 238.0, "PW6B95-D3(BJ)": 222.8, "PBE0-D3(BJ)": 214.9, "r²SCAN-D4": 132.2}, {"member": "CoCl2 + H2O → CoH(OH)Cl2 (CoCl2 as a quartet)", "note": "Its own record has doubts.", "ωB97M-V": 261.3, "PW6B95-D3(BJ)": 243.0, "PBE0-D3(BJ)": 238.4, "r²SCAN-D4": 140.6}, {"member": "CoCl2 + HCl → CoHCl3 (CoCl2 as a quartet)", "note": "Its own record has doubts.", "ωB97M-V": 233.2, "PW6B95-D3(BJ)": 203.9, "PBE0-D3(BJ)": 197.5, "r²SCAN-D4": 95.7}, {"member": "CoCl2 + HI → CoHCl2I (CoCl2 as a quartet)", "note": "Its own record has doubts.", "ωB97M-V": 154.1, "PW6B95-D3(BJ)": 134.7, "PBE0-D3(BJ)": 132.1, "r²SCAN-D4": 84.5}, {"member": "CoCl2 + N2H4 → Co(NH2)2Cl2 (CoCl2 as a quartet) (Co(NH2)2Cl2 as a sextet)", "note": "Its own record has doubts.", "ωB97M-V": 63.5, "PW6B95-D3(BJ)": 36.8, "PBE0-D3(BJ)": 24.4, "r²SCAN-D4": -48.2}, {"member": "CoCl2 + SiH2Cl2 → CoH(SiHCl2)Cl2 (CoCl2 as a quartet) (CoH(SiHCl2)Cl2 as a quartet)", "note": "Its own record has doubts.", "ωB97M-V": 235.7, "PW6B95-D3(BJ)": 217.1, "PBE0-D3(BJ)": 206.5, "r²SCAN-D4": 164.6}], "agreement": {"margin": 4.0, "all methods": {"on_each_member's_sign": {"agree": 6, "disagree": 1}, "on_each_pair's_order": {"agree": 18, "disagree": 2, "too_close_to_tell": 1}}, "PW6B95-D3(BJ) against ωB97M-V": {"on_each_member's_sign": {"agree": 7, "disagree": 0}, "on_each_pair's_order": {"agree": 19, "disagree": 0, "too_close_to_tell": 2}, "mean_difference": -21.5, "mean_absolute_difference_as_percent_of_the_mean_size": 11.7, "mean_absolute_difference_in_changes_between_members_as_percent_of_their_mean_size": 6.6}, "PBE0-D3(BJ) against ωB97M-V": {"on_each_member's_sign": {"agree": 7, "disagree": 0}, "on_each_pair's_order": {"agree": 19, "disagree": 0, "too_close_to_tell": 2}, "mean_difference": -28.0, "mean_absolute_difference_as_percent_of_the_mean_size": 15.3, "mean_absolute_difference_in_changes_between_members_as_percent_of_their_mean_size": 8.6}, "r²SCAN-D4 against ωB97M-V": {"on_each_member's_sign": {"agree": 6, "disagree": 1}, "on_each_pair's_order": {"agree": 18, "disagree": 1, "too_close_to_tell": 2}, "mean_difference": -98.7, "mean_absolute_difference_as_percent_of_the_mean_size": 53.9, "mean_absolute_difference_in_changes_between_members_as_percent_of_their_mean_size": 35.4}}}, {"quantity": "the enthalpy of the fastest path's highest saddle over the free reactants at 298 K, in kJ/mol", "methods_and_checks": ["Single points in def2-TZVPD in PySCF, on ωB97X-D3(BJ) structures (or in a few cases ωB97X-V's) that the learned potential OrbMol-v2 proposed, with harmonic thermal terms. Each is one reaction of free molecules in the gas, which was listed by rule, and the pair may react faster in another way. Against measurements on small molecules, ωB97M-V missed three of our five marks. Its reaction enthalpies are off by 7 kJ/mol on average (8%) in 27 cases with no transition metal, which passed, and by 20 (24%) in 14 with one, which missed. Its 16 rates of abstraction are off threefold on average, which passed. Its 12 other rates are off twentyfold, and their changes between like cases by 106%, which missed. The worst are its only two of transition metals: Ti(NMe2)4 with NH3 is ten million times too slow, for no known reason, and Fe(CO)4 with H2, which changes spin, 20,000 times too fast. Its 20 activation energies are off by 7 kJ/mol (42%), which missed. In that order CCSD(T), which lacks that Ti case, is off by 6%, 16%, elevenfold, eightfold and 21%. Four more cases have no calculated rate. Nearly all the rates are of silanes and germanes, and none is of Mo, W, Ru, Rh or Ir, nor of an exchange between centres, a silylation, an addition to an oxo or a transfer of O."], "members": [{"member": "CoCl2 + CH3CH2I → Co(C2H5)Cl2I (CoCl2 as a quartet)", "note": "Its own record has doubts.", "ωB97M-V": 95.8, "PW6B95-D3(BJ)": 64.9, "PBE0-D3(BJ)": 57.9, "r²SCAN-D4": -9.9}, {"member": "CoCl2 + CH4 → CoH(CH3)Cl2 (CoCl2 as a quartet)", "note": "Its own record has doubts.", "ωB97M-V": 241.4, "PW6B95-D3(BJ)": 225.2, "PBE0-D3(BJ)": 217.3, "r²SCAN-D4": 136.5}], "agreement": {"margin": 4.0, "all methods": {"on_each_member's_sign": {"agree": 1, "disagree": 1}, "on_each_pair's_order": {"agree": 1, "disagree": 0}}, "PW6B95-D3(BJ) against ωB97M-V": {"on_each_member's_sign": {"agree": 2, "disagree": 0}, "on_each_pair's_order": {"agree": 1, "disagree": 0}, "mean_difference": -23.6, "mean_absolute_difference_as_percent_of_the_mean_size": 14.0, "mean_absolute_difference_in_changes_between_members_as_percent_of_their_mean_size": 10.1}, "PBE0-D3(BJ) against ωB97M-V": {"on_each_member's_sign": {"agree": 2, "disagree": 0}, "on_each_pair's_order": {"agree": 1, "disagree": 0}, "mean_difference": -31.0, "mean_absolute_difference_as_percent_of_the_mean_size": 18.4, "mean_absolute_difference_in_changes_between_members_as_percent_of_their_mean_size": 9.5}, "r²SCAN-D4 against ωB97M-V": {"on_each_member's_sign": {"agree": 1, "disagree": 1}, "on_each_pair's_order": {"agree": 1, "disagree": 0}, "mean_difference": -105.0, "mean_absolute_difference_as_percent_of_the_mean_size": 62.5, "mean_absolute_difference_in_changes_between_members_as_percent_of_their_mean_size": 0.5}}}]}